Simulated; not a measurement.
{"material": "amorphous Ge₃₇S₆₃", "family": "chalcogenide glasses", "design": {"Ge": 37, "As": 0, "Sb": 0, "Si": 0, "Ga": 0, "chalcogens": {"S": 100}}, "nominal_atomic_percent": {"Ge": 37, "S": 63.0}, "method": "One small cell of this glass, which a learned potential quenched from the melt. r²SCAN-D3 in the DFT code relaxed the atoms without spin, in a cell whose volume the potential had set, and HSE06 was run on the result. A gap lies between a cell's highest filled and lowest empty levels at Γ. The gap without tail states leaves about four orbitals per hundred atoms out of each band. The formation energy is from the elements' crystals, with no correction. The quench is many orders of magnitude faster than any real melt's, and the glass has no hydrogen or pores, so a deposited film may be denser or lighter. This composition may crystallise or unmix when it is really melted. In tests r²SCAN-D3 lowered the potential's resting cells by 20 to 75 meV/atom, so the potential's structures are approximate.", "check_against_measurements": "None of these values has been checked against measurements.", "atoms_in_the_cell": {"Ge": 30, "S": 51}, "shows_crystalline_order": false, "formation_energy_ev_per_atom": -0.256, "r2scan_gap_ev": 0.707, "r2scan_gap_without_tail_states_ev": 1.961, "hse06_gap_ev": 1.215, "hse06_gap_without_tail_states_ev": 2.56, "relaxation": {"converged": true, "steps": 12, "energy_change_ev": -1.345, "largest_force_left_ev_per_angstrom": 0.059}, "structure_from_the_learned_potential": {"cubic_cell_side_angstrom": 13.08, "positions_angstrom": {"Ge": [[11.506, 1.731, 2.464], [9.205, 8.044, 6.641], [12.986, 3.186, 5.714], [4.562, 1.996, 2.559], [12.44, 12.896, 12.172], [6.139, 8.955, 8.068], [2.62, 8.429, 0.721], [1.613, 4.117, 8.548], [5.3, 3.959, 4.676], [2.896, 1.002, 7.554], [7.479, 7.315, 12.803], [10.664, 6.341, 12.09], [3.583, 10.099, 3.469], [8.036, 3.996, 12.478], [8.832, 1.233, 10.415], [0.92, 10.838, 4.521], [1.461, 6.638, 11.082], [9.147, 11.917, 12.377], [11.669, 5.728, 7.512], [8.696, 0.827, 2.605], [5.737, 8.112, 1.951], [1.26, 12.376, 8.47], [1.123, 3.173, 2.152], [12.176, 9.166, 7.283], [6.48, 6.063, 6.291], [12.709, 9.799, 10.518], [4.284, 11.137, 8.761], [11.726, 1.934, 8.758], [5.763, 12.87, 2.419], [0.188, 6.158, 1.153]], "S": [[3.237, 10.494, 1.287], [9.904, 4.525, 11.132], [6.201, 6.757, 8.386], [12.363, 7.259, 10.786], [2.568, 2.339, 9.424], [2.473, 11.322, 10.031], [9.74, 6.559, 8.259], [11.404, 10.78, 12.293], [11.263, 4.586, 5.613], [12.532, 2.639, 0.734], [12.468, 4.185, 9.187], [10.251, 1.024, 12.207], [9.542, 2.109, 8.49], [8.066, 9.821, 7.369], [1.031, 5.221, 3.011], [8.468, 12.153, 10.157], [10.628, 12.761, 2.412], [11.043, 5.926, 1.166], [7.281, 0.144, 4.16], [5.732, 9.987, 10.002], [4.948, 0.078, 8.167], [7.1, 2.477, 10.93], [12.524, 1.319, 6.786], [2.997, 11.985, 4.476], [0.432, 8.357, 1.136], [4.301, 9.697, 7.028], [1.725, 4.295, 6.315], [9.318, 8.096, 11.853], [0.818, 10.619, 7.001], [3.807, 2.31, 4.661], [6.872, 3.855, 6.256], [10.982, 9.869, 8.976], [1.291, 5.065, 12.617], [10.883, 8.98, 5.5], [8.046, 7.043, 5.055], [4.587, 6.036, 5.097], [6.141, 9.091, 13.057], [2.049, 8.768, 4.313], [2.959, 2.538, 1.075], [6.592, 5.679, 11.656], [0.323, 1.808, 3.845], [12.428, 13.052, 9.734], [2.666, 5.893, 9.356], [7.551, 6.791, 1.9], [0.214, 7.236, 7.4], [5.694, 9.43, 3.755], [7.329, 0.654, 0.859], [2.838, 8.31, 11.593], [3.867, 6.883, 1.757], [9.64, 2.822, 2.997], [6.077, 3.693, 2.616]]}}, "structure_relaxed_by_dft": {"cubic_cell_side_angstrom": 13.08, "positions_angstrom": {"Ge": [[11.563, 1.79, 2.48], [9.031, 8.082, 6.682], [12.959, 3.296, 5.626], [4.809, 1.739, 2.566], [12.644, 13.046, 11.823], [5.887, 8.908, 8.166], [2.762, 8.431, 0.623], [1.519, 4.039, 8.573], [5.283, 3.947, 4.536], [2.772, 1.088, 7.266], [7.576, 7.447, 12.916], [10.774, 6.267, 12.252], [3.487, 10.129, 3.442], [8.008, 4.153, 12.625], [8.728, 1.275, 10.657], [0.783, 10.974, 4.334], [1.497, 6.566, 11.136], [9.258, 11.966, 12.62], [11.605, 5.843, 7.407], [8.799, 0.82, 2.757], [5.847, 8.228, 2.011], [1.13, 12.503, 8.332], [1.413, 2.974, 2.067], [12.028, 9.277, 7.318], [6.345, 5.987, 6.311], [12.898, 9.657, 10.465], [4.056, 11.137, 8.781], [11.529, 1.948, 8.531], [6.045, 12.544, 2.378], [0.42, 5.988, 1.174]], "S": [[3.237, 10.501, 1.197], [9.973, 4.565, 11.22], [6.074, 6.696, 8.396], [12.404, 7.172, 10.873], [2.271, 2.208, 9.406], [2.213, 11.474, 10.031], [9.697, 6.541, 8.243], [11.978, 10.882, 12.232], [11.254, 4.707, 5.493], [12.722, 2.542, 0.756], [12.336, 4.181, 9.036], [10.381, 1.07, 12.237], [9.392, 2.205, 8.662], [7.846, 9.757, 7.491], [1.426, 5.028, 2.93], [8.243, 12.24, 10.51], [10.812, 12.81, 2.543], [11.313, 5.768, 1.31], [7.413, 0.092, 4.246], [5.552, 10.061, 10.044], [4.691, 13.08, 7.976], [7.065, 2.606, 11.087], [12.27, 1.4, 6.53], [2.906, 12.067, 4.315], [0.603, 8.162, 1.11], [4.001, 9.554, 7.158], [1.702, 4.309, 6.342], [9.595, 8.164, 12.281], [0.649, 10.696, 6.884], [3.796, 2.315, 4.532], [6.691, 3.794, 6.288], [10.978, 9.898, 9.106], [1.496, 4.925, 12.587], [10.67, 9.106, 5.564], [7.974, 6.964, 5.128], [4.56, 6.024, 4.974], [6.368, 9.325, 0.131], [1.87, 8.886, 4.227], [3.035, 1.956, 1.072], [6.677, 5.908, 11.69], [0.414, 1.884, 3.867], [12.148, 13.025, 9.383], [2.538, 5.863, 9.303], [7.599, 6.878, 2.028], [0.143, 7.343, 7.314], [5.584, 9.433, 3.859], [7.608, 0.591, 0.909], [2.883, 8.26, 11.469], [4.033, 6.954, 1.649], [9.744, 2.878, 3.03], [6.118, 3.632, 2.515]]}}, "run_times": ["a learned potential's quench at 0.5 K/ps in LAMMPS, 4 melts to a run, 4 runs (400 atoms): 6,457 to 7,857 s each on 4 vCPUs (AMD EPYC, Intel Xeon).", "a learned potential's quench of 6 small cells in LAMMPS (81 atoms): 324 s on 4 vCPUs (AMD EPYC).", "r²SCAN-D3 relaxation, 6 runs (81 atoms): 57 to 189 s each on 16 vCPUs (AMD EPYC).", "r²SCAN-D3 single point, 6 runs (81 atoms): 6 to 14 s each on 16 vCPUs (AMD EPYC, Intel Xeon).", "HSE06 single point, 6 runs (81 atoms): 22 to 55 s each on 16 vCPUs (AMD EPYC, Intel Xeon)."]}